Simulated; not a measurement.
{"formula": "NaBa4Sb3O", "space_group": "I4/mcm", "property": "Bader charges", "method": {"name": "r²SCAN+rVV10, with Bader's analysis of the density", "program": "our DFT code", "known_error": "In our tests on over 100 crystals, our DFT code's and VASP's mean charges of an element differed by 0.01 e in the median, and by about 0.3 e at most, in perchlorates, where our DFT code's match a calculation with all the electrons."}, "notes": ["Sites are numbered by element in the order of the structure's list, and are given only where an element's atoms differ by 0.05 e or more.", "A Bader charge is not an oxidation state: in a salt it's usually smaller, and in an alloy it also counts how the atoms share the space.", "Our own script averages the atoms' charges, and gives any maximum of the density on a bond between two like atoms of a non-metal or metalloid to those atoms.", "The values leave out spin–orbit coupling.", "The remaining notes are on the crystal's structure and ground state.", "Without spin–orbit coupling, a narrow gap in r²SCAN+rVV10 of a compound of Sb, Te, Hg or Tl can be too wide as well as too narrow."], "values": {"mean_charges_e": {"Na": 0.81, "Ba": 1.31, "Sb": -1.54, "O": -1.45}, "charges_of_unlike_sites_e": {"Sb1": -1.91, "Sb2": -1.35}, "mean_basin_volumes_Å3": {"Na": 12.2, "Ba": 29.7, "Sb": 53.8, "O": 19.1}}, "structure": {"cell": {"a": 8.604, "c": 16.823}, "sites": [["Na", "4c", 0, 0, 0], ["Ba", "16l", 0.1612, 0.6612, 0.1538], ["Sb", "4a", 0, 0, 0.25], ["Sb", "8h", 0.3803, 0.8803, 0], ["O", "4b", 0, 0.5, 0.25]], "relaxed_in": "r²SCAN+rVV10", "starting_structure": "a guess, made by putting other elements into another crystal's structure, and relaxing or resizing it with learned potentials"}, "ground_state": {"method": "r²SCAN+rVV10", "program": "our DFT code", "energy_above_hull_meV_per_atom": 0, "magnetic_order": "none"}, "run_times": {"this_property": ["Our DFT code, r²SCAN+rVV10 single point with Bader charges (18 atoms, 75 k-points): 49 s on 4 vCPUs (Intel Xeon)."]}}